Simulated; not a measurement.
{"property": "binding of a point defect to a dislocation", "host": "Mo", "host_structure": "bcc", "dislocation": "1/2⟨111⟩ 71° mixed dislocation", "burgers_vector": "1/2⟨111⟩, 2.71 Å long", "line": "⟨111⟩", "glide_plane": "{110}", "defect": "Pt in place of Mo", "series": ["Substitutes for Mo, and its vacancy, at the 1/2⟨111⟩ 71° mixed dislocation in Mo, by defect", "Pt in place of Mo at the dislocations of Mo, by dislocation", "Substitutional Pt at the 1/2⟨111⟩ 71° mixed dislocation in bcc elements, by host"], "definition": "The defect's energy in the perfect crystal less that at its best place found at the core, each over the same cell without it, so that a positive value means attraction. The defect is defined by the atoms added and removed, and may take any shape.", "cell": "A periodic cell of 609 atoms, 8.1 Å long along the line, has two straight dislocations of opposite sign. Each lies 22 Å from the nearest other, and the cell was strained to cancel its mean normal stresses across the line, which leaves shear stresses of up to 0.6 GPa. One dislocation takes the defect.", "method": "Plane-wave PAW DFT in our DFT code, at 0 K, with no vibrations or spin–orbit coupling. Every run has a cutoff of 330 eV (the middle of its fade, and below the program's default for many elements) and Gaussian smearing of 0.25 eV. PBEsol relaxed the structures, at its own lattice. The values in r²SCAN and RPBE are single points on those, scaled to each one's own volume. Each supercell's energy follows our DFT code's search for lower electronic states, magnetic ones included. The reference is a perfect supercell of 216 atoms with the same length along the line. Forces are under 0.02 eV/Å, with the atoms over 11 Å across the line from the defect held, on a 1×1×2 k-mesh that is shifted by a quarter step. Half-shifted meshes of 2×2×8 and 3×3×8 in the two cells, run from the same moments with no new search, change PBEsol's binding by -0.06 eV, which is added to each method's value. They also decide between places within 0.08 eV.", "search": "At the core the learned potential PET-MAD made 33 relaxations, from unlike sites and from random leaps. DFT relaxed 6 structures: the lowest of those and some sites picked for their strain or bonding. The perfect crystal was searched likewise, with 1 in DFT.", "known_errors": "This kind of calculation narrowly missed its check against measurements. r²SCAN gave 9 of 13 bindings within a factor of 1.5 (median error 18%), while H in Al, N in Fe, O in Ta and Ag in Al were 36 to 70% too weak. Differences between like cases had 13 of 16 signs right, but a median error of 53%, where 50% was allowed. That covers only the hosts Al, Fe, Ni, Cu, Ag, Ta and W. In a test with embedded-atom potentials, this cell bound a vacancy 9% more strongly in W and 9% more strongly in Fe than a cell over twice as wide. In 5 DFT repeats, a line at least half as long again changed the binding by 0.015 eV (3%) on average. In 11 random cases, a search twice as wide and from another seed changed none by over 0.03 eV (3%). On nine bindings in Al, Cu, Mo and W, eight of them in smaller cells, r²SCAN in VASP differed by 0.012 eV (2%) on average, and by at most 0.035 eV (9%). On 27 in Al, Nb and Ta it differed by 0.029 eV (4%) on average, and most for Fe, whose moments differed too: by 0.12 eV (14%) in Ta, and by 0.23 eV in Nb, where our DFT code found no binding. In 58 tests of r²SCAN, PBEsol and RPBE on small cells, these settings gave forces within 0.5% of those at 600 eV with the default cores.", "binding_energy_eV": {"PBEsol": 0.87, "r²SCAN": 0.86, "RPBE": 0.86}, "agreement": "All find attraction. They span 0.01 eV, or 1% of their mean size.", "by_place": {"about": "PBEsol's binding at each unlike place that it relaxed, on the relaxations' mesh, plus the finer meshes' change of the best place's binding. So the other rows can be 0.1 eV off.", "columns": ["x from the core's middle (Å)", "y", "the clean site's volume (% over the crystal's)", "nearest atoms", "binding (eV)"], "rows": [[1.0, 1.8, 11.9, "10 Mo at 2.61–3.11 Å", 0.87], [-1.2, -0.5, -3.4, "12 Mo at 2.54–3.07 Å", 0.86], [1.2, -0.5, -3.1, "12 Mo at 2.54–3.08 Å", 0.83], [-1.8, 1.8, 12.4, "10 Mo at 2.64–2.97 Å", 0.78], [0.0, -2.8, -4.9, "14 Mo at 2.66–3.06 Å", 0.12], [-18.5, 0.2, 0.0, "14 Mo at 2.75–3.08 Å", 0.01, "between the dislocations"]]}, "structures_in_PBEsol": {"about": "Of the main states. Atoms are given in Å from the guest, with z along the line, and at the core y normal to {110}. The crystal's nearest neighbours are 2.71 Å apart. A Löwdin charge depends on its basis, and suits only a comparison of the two places.", "clean_core": {"atoms_unlike_the_crystal's_by_common_neighbour_analysis_in_2.71_ang_of_line": {"other": 4}}, "at_the_core": {"ang_from_the_core's_middle": 2.1, "side": "away from the extra half-plane (stretched)", "clean_site's_Voronoi_volume_percent_over_the_crystal's": 11.9, "nearest_atoms": "10 Mo at 2.61–3.11 Å", "ang_off_its_site": 0.67, "host_atoms_that_moved_over_0.3_bonds": 0, "Lowdin_charge_e": 0.29, "moment_added_to_the_cell_muB": 0.0, "atoms": ["Pt 0.00 0.00 0.00", "Mo -0.99 2.23 0.91", "Mo 0.30 -2.32 1.31", "Mo 0.23 -2.29 -1.42", "Mo 0.77 0.05 -2.63", "Mo -2.59 0.03 -1.14", "Mo 0.67 0.02 2.78", "Mo 1.83 2.16 -0.83", "Mo -0.95 2.09 -1.85", "Mo -2.51 0.08 1.62", "Mo -2.03 -2.31 0.45", "Mo 1.81 2.17 1.84", "Mo 2.59 -2.13 -0.60", "Mo 3.42 0.14 1.08", "Mo 3.45 0.15 -1.64", "Mo -2.06 -2.35 -2.28", "Mo 2.62 -2.18 2.13"]}, "in_the_perfect_crystal": {"nearest_atoms": "14 Mo at 2.75–3.08 Å", "ang_off_its_site": 0.0, "host_atoms_that_moved_over_0.3_bonds": 0, "Lowdin_charge_e": 0.34, "moment_added_to_the_cell_muB": 0.0, "atoms": ["Pt 0.00 0.00 0.00", "Mo 0.01 0.01 -2.75", "Mo 0.00 0.00 2.75", "Mo -1.30 -2.26 0.92", "Mo -2.61 0.00 -0.92", "Mo 1.31 -2.26 -0.92", "Mo 2.61 0.00 0.92", "Mo 1.31 2.26 -0.92", "Mo -1.30 2.26 0.92", "Mo -1.25 -2.17 -1.78", "Mo 1.26 -2.17 1.78", "Mo -1.25 2.17 -1.78", "Mo 1.26 2.18 1.78", "Mo -2.51 0.00 1.78", "Mo 2.51 0.00 -1.78"]}}, "run_times": ["PBEsol relaxation of the host alone in the dipole's cell, with a search for lower electronic states, in our DFT code (609 atoms): 175 s on one H200.", "a search of a defect's sites and shapes, with the learned potential PET-MAD, 2 runs (216 to 609 atoms): 61 to 96 s each on 16 vCPUs (AMD EPYC).", "PBEsol relaxation of the defect in the dipole's cell, with a search for lower electronic states, in our DFT code, 6 runs (609 atoms): 167 to 204 s each on one H100.", "PBEsol single point of the host alone in the dipole's cell, on a finer mesh, in our DFT code (609 atoms): 94 s on one H100.", "PBEsol single point of the defect in the dipole's cell, on a finer mesh, in our DFT code, 3 runs (609 atoms): 140 to 166 s each on one H100.", "r²SCAN single point of the defect in the dipole's cell, with a search for lower electronic states, in our DFT code (609 atoms): 265 s on one H100.", "r²SCAN single point of the host alone in the dipole's cell, with a search for lower electronic states, in our DFT code (609 atoms): 256 s on one H100.", "RPBE single point of the defect in the dipole's cell, with a search for lower electronic states, in our DFT code (609 atoms): 150 s on one H100.", "RPBE single point of the host alone in the dipole's cell, with a search for lower electronic states, in our DFT code (609 atoms): 140 s on one H200.", "PBEsol relaxation of the host alone in the perfect supercell, with a search for lower electronic states, in our DFT code (216 atoms): 694 s on 16 vCPUs (AMD EPYC).", "PBEsol relaxation of the defect in the perfect supercell, with a search for lower electronic states, in our DFT code (216 atoms): 1,028 s on 16 vCPUs (AMD EPYC).", "PBEsol single point of the host alone in the perfect supercell, on a finer mesh, in our DFT code (216 atoms): 24 s on one H100.", "PBEsol single point of the defect in the perfect supercell, on a finer mesh, in our DFT code (216 atoms): 23 s on one H200.", "r²SCAN single point of the defect in the perfect supercell, with a search for lower electronic states, in our DFT code (216 atoms): 2,001 s on 16 vCPUs (AMD EPYC).", "r²SCAN single point of the host alone in the perfect supercell, with a search for lower electronic states, in our DFT code (216 atoms): 1,395 s on 16 vCPUs (AMD EPYC).", "RPBE single point of the defect in the perfect supercell, with a search for lower electronic states, in our DFT code (216 atoms): 1,177 s on 16 vCPUs (AMD EPYC).", "RPBE single point of the host alone in the perfect supercell, with a search for lower electronic states, in our DFT code (216 atoms): 748 s on 16 vCPUs (AMD EPYC)."]}